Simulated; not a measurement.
{"property": "segregation of a dopant, solute or vacancy to a planar fault", "host": "CdSe", "host_structure": "wurtzite", "fault": "I2 stacking fault on (0 0 0 1)", "guest": "interstitial H, at a charge of +1", "series": ["Interstitials at the I2 stacking fault on (0 0 0 1) in wurtzite CdSe"], "definition": "A segregation energy is that of the cell with the guest at a site, less that with it at the reference, 12.2 Å from the fault's middle. A negative one means that the fault binds the guest. The cell has a uniform background of opposite charge, and no free carriers. The record is for this charge alone, which needn't be the stable one. The fault is polar: in r²SCAN an electron's potential energy steps by −0.054 eV across it, as the height rises towards the cation face. So a positive guest lies 0.054 eV higher anywhere above the fault, until free carriers screen the step. Its energies are shifted to count from the crystal on the other side, with the repeated cell's own field taken out. Every method takes r²SCAN's step, so they agree more than they otherwise would.", "method": "r²SCAN, with plane waves and PAW, in a fixed periodic cell of 192 sites, in which the faults lie 28 Å apart and the guest 15.0 Å from its images. The learned potential PET-MAD, which knows no charge, relaxed 22 starts, in the empty spheres and bonds near the fault and far from it. r²SCAN relaxed every atom from 16 starts, among them the potential's lowest forms, shaken and without symmetry. The plane waves faded out smoothly about a cutoff of 510 eV, with Gaussian smearing of 0.01 eV, and energies are taken to zero width. The k-mesh was 2×2×1, shifted off Γ. The DFT code's search for lower electronic states ran on each final structure, and included magnetic ones. HSE06 and PBEsol repeated the main sites as single points on r²SCAN's structures, at 480 and 480 eV. The structures were scaled by 0.992 for PBEsol, which brings the pure host to that functional's own volume. There is no spin–orbit coupling, and no vibration or temperature. Neighbours are listed out to 3.24 Å, or to 1.22 times the nearest one's distance if that is more.", "known_errors": "No segregation energy has been checked against a measurement. Wider or longer cells moved ten guests' energies by 0.003 eV (3%) on average, and at most by 0.019. A search with about three times the starts, and harder shakes, changed one of 32 cases drawn at random by over 0.01 eV: an interstitial H, by 0.08. None of those guests had a lone pair.", "segregation_energy_on_the_lowest_site_found_in_the_fault's_own_layers_eV": {"r2SCAN": 0.005, "HSE06": 0.001, "PBEsol": 0.011}, "agreement": "A method is within 0.01 of zero, so the sign is unsure. They span 0.01, or 176% of their mean size.", "lowest_site_near_the_fault": {"height_ang": -5.07, "segregation_energy_eV": {"r2SCAN": -0.01, "HSE06": -0.013, "PBEsol": -0.007}}, "sites": [{"height_ang": -0.1, "segregation_energy_eV": {"r2SCAN": 0.07}, "r2SCAN": {"neighbours_ang": "1 Se at 1.470, 1 Cd at 2.408", "bader_charge_e": -0.11, "gap_on_a_mesh_that_misses_the_band_edges_eV": 1.66}}, {"height_ang": 1.37, "segregation_energy_eV": {"r2SCAN": 0.112}, "r2SCAN": {"neighbours_ang": "1 Se at 1.471, 3 Cd at 2.867, 3 Se at 3.068", "bader_charge_e": -0.05, "gap_on_a_mesh_that_misses_the_band_edges_eV": 1.7}}, {"height_ang": -1.53, "segregation_energy_eV": {"r2SCAN": 0.005, "HSE06": 0.001, "PBEsol": 0.011}, "r2SCAN": {"neighbours_ang": "1 Se at 1.469, 1 Cd at 2.556", "bader_charge_e": -0.09, "gap_on_a_mesh_that_misses_the_band_edges_eV": 1.7}}, {"height_ang": 2.04, "segregation_energy_eV": {"r2SCAN": 0.092}, "r2SCAN": {"neighbours_ang": "1 Se at 1.470, 1 Cd at 2.401", "bader_charge_e": -0.11, "gap_on_a_mesh_that_misses_the_band_edges_eV": 1.66}}, {"height_ang": -2.17, "segregation_energy_eV": {"r2SCAN": 0.095}, "r2SCAN": {"neighbours_ang": "1 Se at 1.471, 3 Cd at 2.867, 3 Se at 3.067", "bader_charge_e": -0.05, "gap_on_a_mesh_that_misses_the_band_edges_eV": 1.72}}, {"height_ang": 3.43, "segregation_energy_eV": {"r2SCAN": 0.093}, "r2SCAN": {"neighbours_ang": "1 Se at 1.470, 1 Cd at 2.414", "bader_charge_e": -0.11, "gap_on_a_mesh_that_misses_the_band_edges_eV": 1.66}}, {"height_ang": -3.67, "segregation_energy_eV": {"r2SCAN": 0.069}, "r2SCAN": {"neighbours_ang": "1 Se at 1.469, 1 Cd at 2.398", "bader_charge_e": -0.11, "gap_on_a_mesh_that_misses_the_band_edges_eV": 1.68}}, {"height_ang": -5.07, "segregation_energy_eV": {"r2SCAN": -0.01, "HSE06": -0.013, "PBEsol": -0.007}, "r2SCAN": {"neighbours_ang": "1 Se at 1.469, 1 Cd at 2.553", "bader_charge_e": -0.09, "gap_on_a_mesh_that_misses_the_band_edges_eV": 1.72}}, {"height_ang": 5.57, "segregation_energy_eV": {"r2SCAN": 0.104}, "r2SCAN": {"neighbours_ang": "1 Se at 1.470, 1 Cd at 2.395", "bader_charge_e": -0.11, "gap_on_a_mesh_that_misses_the_band_edges_eV": 1.66}}, {"height_ang": -11.7, "segregation_energy_eV": {"r2SCAN": 0.113}, "r2SCAN": {"neighbours_ang": "1 Se at 1.471, 2 Cd at 2.875, 1 Cd at 2.885, 2 Se at 3.068", "bader_charge_e": -0.05, "gap_on_a_mesh_that_misses_the_band_edges_eV": 1.73}}, {"height_ang": -12.16, "role": "the reference", "stands_at_eV": 0.0, "r2SCAN": {"neighbours_ang": "1 Se at 1.469, 1 Cd at 2.540", "bader_charge_e": -0.09, "gap_on_a_mesh_that_misses_the_band_edges_eV": 1.74}}, {"height_ang": 14.01, "segregation_energy_eV": {"r2SCAN": 0.117}, "r2SCAN": {"neighbours_ang": "1 Se at 1.469, 1 Cd at 2.413", "bader_charge_e": -0.11, "gap_on_a_mesh_that_misses_the_band_edges_eV": 1.71}}], "clean_fault_r2SCAN": {"energy_mJ_per_m2": 1.8, "expansion_along_the_normal_ang": 0.001, "volume_for_each_site_ang3": 28.87}, "perfect_crystal_r2SCAN": {"space_group": "P6_3mc (186)", "unstrained_cell_to_which_the_indices_refer": {"a_ang": 4.34, "b_ang": 4.34, "c_ang": 7.078, "alpha": 90.0, "beta": 90.0, "gamma": 120.0}, "bulk_modulus_at_fixed_shape_and_sites_GPa": 51, "unstrained_gap_eV": 1.11}, "structures_r2SCAN": {"about": "The atoms are those nearest the guest, in Å from it, with z along the fault's normal.", "cell_ang": [[13.02, -7.517, 0.0], [0.0, 15.034, 0.0], [-2.17, -1.253, 28.314]], "at_a_height_of_-1.53_ang": ["H 0.000 0.000 0.000", "Se -0.003 -0.001 1.469", "Cd -0.004 -0.001 -2.556", "Cd 2.327 1.344 2.041", "Cd -0.002 -2.693 2.040", "Cd -2.333 1.345 2.039", "Se 2.237 -1.293 -2.494", "Se -0.003 2.585 -2.494", "Se -2.243 -1.294 -2.495", "Se 4.356 -0.012 1.070", "Se 2.167 3.780 1.070", "Se 2.187 -3.770 1.069", "Se -2.192 -3.770 1.069", "Se -2.173 3.781 1.069", "Se -4.362 -0.012 1.069", "Cd 4.370 0.037 -1.586", "Cd 2.216 3.768 -1.586", "Cd 2.151 -3.806 -1.587", "Cd -2.222 3.767 -1.587", "Cd -2.156 -3.807 -1.587", "Cd -4.376 0.038 -1.587"], "at_the_reference": ["H 0.000 0.000 0.000", "Se -0.001 -0.001 1.469", "Cd -0.001 -0.001 -2.540", "Cd 2.326 1.343 2.054", "Cd -0.001 -2.688 2.053", "Cd -2.328 1.343 2.052", "Se 2.239 1.292 -2.473", "Se -0.001 -2.588 -2.474", "Se -2.242 1.292 -2.473", "Se 2.166 3.782 1.094", "Se 4.359 -0.015 1.094", "Se 2.192 -3.769 1.093", "Se -2.168 3.782 1.093", "Se -2.194 -3.769 1.093", "Se -4.361 -0.016 1.093", "Cd 2.158 3.804 -1.563", "Cd 4.374 -0.033 -1.563", "Cd 2.214 -3.774 -1.564", "Cd -2.161 3.804 -1.564", "Cd -2.216 -3.774 -1.564", "Cd -4.377 -0.033 -1.564"]}, "run_times": ["r²SCAN relaxation of the perfect crystal, in the DFT code (4 atoms): 20 s on 8 vCPUs (AMD EPYC).", "r²SCAN relaxation of a fault, with single points of it and of the perfect crystal, in the DFT code, 2 runs (16 to 28 atoms): 119 to 343 s each on 16 vCPUs (Intel Xeon).", "a search of a guest's sites and forms on the learned potential PET-MAD (192 atoms): 131 s on 16 vCPUs (Intel Xeon).", "r²SCAN runs of the wide cell without a guest, in the DFT code, 2 runs (192 atoms): 176 to 441 s each on 16 vCPUs (Intel Xeon).", "r²SCAN relaxation and single point of a guest at one site, in the DFT code, 13 runs (193 atoms): 444 to 1,443 s each on 32 vCPUs (AMD EPYC, Intel Xeon).", "r²SCAN relaxation and single point of a guest at one site, in the DFT code, 3 runs (193 atoms): 1,355 to 2,806 s each on 16 vCPUs (Intel Xeon).", "HSE06 single points on r²SCAN's structures, in the DFT code (193 atoms): 186 s on one H100.", "PBEsol search for the perfect crystal's volume, in the DFT code (4 atoms): 10 s on 8 vCPUs (Intel Xeon).", "PBEsol single points on r²SCAN's structures, in the DFT code, 3 runs (193 atoms): 310 to 1,074 s each on 16 vCPUs (AMD EPYC, Intel Xeon)."]}